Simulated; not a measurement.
{"formula": "Cs2SiB4S9", "space_group": "C2", "property": "effective masses", "method": {"name": "r²SCAN+rVV10 without spin–orbit coupling or phonons, as the bare bands' conductivity masses, averaged over each edge's carriers at 300 K", "program": "The DFT code and BoltzTraP2 26.3.1", "known_error": "In our tests against HSE06 with spin–orbit coupling, r²SCAN's mean masses were 8% off for the electrons of 12 semiconductors and 13% off for the holes of nine, which were mostly too light."}, "notes": ["A carrier's mass is the harmonic mean over directions.", "The distance to the next band is the least at one k-point, among the states within 0.1 eV of the edge.", "A density-of-states mass gives the effective density of states at 300 K, and can lie under the conductivity mass where a band isn't parabolic.", "Coordinates of k are in the reciprocal axes of the conventional cell.", "The remaining notes are on the crystal's structure and ground state.", "The gap in r²SCAN+rVV10 is typically 20 to 30% too narrow, by our tests."], "structure": {"cell": {"a": 10.95, "b": 12.652, "c": 8.09, "beta": 135.71}, "sites": [["Cs", "2a", 0, 0, 0], ["Cs", "2b", 0, 0.2618, 0.5], ["Si", "2a", 0, 0.4936, 0], ["B", "4c", 0.0674, 0.6492, 0.3944], ["B", "4c", 0.2298, 0.7922, 0.8211], ["S", "2b", 0, 0.5568, 0.5], ["S", "4c", 0.1216, 0.7275, 0.8868], ["S", "4c", 0.162, 0.4088, 0.9873], ["S", "4c", 0.185, 0.5733, 0.3318], ["S", "4c", 0.247, 0.7542, 0.6257]], "relaxed_in": "r²SCAN+rVV10", "starting_structure": "a guess, made by putting other elements into another crystal's structure, and relaxing or resizing it with learned potentials"}, "values": {"electron_mass_mₑ": 1.8, "electron_masses_by_direction_mₑ": {"at 6° from the normal to the ab plane": 1.3, "along b": 1.5, "at 6° from a": 3.7}, "electron_density_of_states_mass_mₑ": 4.1, "effective_density_of_conduction_states_at_300_K_per_cm3": 2e+20, "conduction_bottom_at": "zone-boundary point k = (0, 0, 0.5)", "distance_to_the_next_conduction_band_eV": 0.95, "hole_mass_mₑ": 2.7, "hole_masses_by_direction_mₑ": {"at 19° from [101]": 1.7, "along b": 3.3, "at 4° from [10−1]": 4.5}, "hole_density_of_states_mass_mₑ": 2.4, "effective_density_of_valence_states_at_300_K_per_cm3": 9.1e+19, "valence_top_at": "Γ", "distance_to_the_next_valence_band_eV": 0.31}, "ground_state": {"method": "r²SCAN+rVV10", "program": "dft", "energy_above_hull_meV_per_atom": 0, "magnetic_order": "none"}, "run_times": {"this_property": ["r²SCAN+rVV10 single point with band energies, 5 runs (16 atoms, 3×3×3 k-mesh): from 13 s (bands at 48 k-points) to 29 s (bands at 320 k-points) on 16 vCPUs (AMD EPYC), summing to 2.0 min.", "r²SCAN+rVV10 single point with band energies (16 atoms, 3×3×3 k-mesh, bands at 1 k-point): 11 s on 4 vCPUs (AMD EPYC).", "BoltzTraP2, band interpolation and Boltzmann transport (16 atoms, 3 bands, 565 irreducible k-points): 5 s on 4 vCPUs (AMD EPYC).", "Together these used 33 vCPU-minutes."]}}